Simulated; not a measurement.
{"material": "Cmcm SnSe(010) on Fm-3m YN(100)", "family": "junctions of semiconductors and insulators", "design": {"substrate": "YN", "film": "SnSe Cmcm", "fit": 1}, "method": "One abrupt interface between two stoichiometric slabs in vacuum, at 0 K, with the film strained to the substrate. Indices are on the axes of each space group's standard setting. Each crystal was relaxed beforehand in r²SCAN+rVV10 in VASP. The learned potential PET-MAD ranked its faces and endings, and with D3 chose the arrangement, and but for magnetic metals and some other magnets set the film's thinning and inner displacements and each slab's far face, which DFT holds as they are. r²SCAN+rVV10 in our DFT code (PAW, 480 eV, dipole correction) relaxed up to 6 Å on each side of the interface, and the same atoms of each slab alone, for up to three pairs of endings. The values are those of the pair with the highest work of separation less the cost of its two cuts, which is the potential's less what the bare slabs gain in DFT. Band edges are those of the unstrained bulk crystals in HSE06, plus any spin–orbit shift from r²SCAN in VASP, lined up by the atoms' potentials in each slab's middle, and followed to the interface along any field there.", "check_against_measurements": {"summary": "The valence offsets were compared with published measurements on 103 pairs, whatever face was measured, and the conduction offsets on 40, many of them derived from measured gaps. They were 0.91 and 0.93 eV off (root mean square). Half of the valence offsets were within 0.38 eV, but 19 missed by over 1 eV, and the worst by 3.9 eV. Sorted afterwards, those with a face that is said to be made neutral by a partly filled plane, or with a warning of a field, did no better than predicting no change, and those with a gap of over 6 eV were about 1.2 eV off. The work and the dipole are unchecked. About a fifth of the library was added after this comparison: most of its magnets, ordered alloys and semimetals, every crystal of over 24 atoms, and those with Pr, Nd or a noble gas.", "properties": {"valence offset": {"bar": "missed, with a mean error in a change of 0.92 eV, against a bar of 0.35 and 1.76 for predicting no change", "least_change_taken_as_resolved": "0.95 eV"}, "conduction offset": {"bar": "missed, with a mean error in a change of 0.70 eV, against a bar of 0.35 and 1.42 for predicting no change", "least_change_taken_as_resolved": "0.95 eV"}}}, "known_limit": "Our DFT code often warns that a k-mesh, which is shifted off Γ, lacks the crystal's symmetry. For 107 bulk crystals with that warning, the HSE06 gaps were within 0.1 eV of VASP's. Its effect on the slabs is untested.", "warnings": ["Nothing tests how far the two crystals would react in time, or whether this interface could be grown. Other faces, endings or oxygen contents can give very different values."], "substrate": {"formula": "YN", "space_group": "Fm-3m", "lattice_lengths_A": [4.887, 4.887, 4.887], "face": "(100)", "cells_in_the_ending": 1, "outer_planes_before_relaxing": "YN, YN at 2.4 Å", "on_the_relaxed_bare_face": "each element's outermost atom lies at a depth of 0.0 Å for Y and 0.0 Å for N", "hse06_gap_eV": 1.06, "r2scan_rvv10_gap_without_spin_orbit_coupling_eV": 0.55, "spin_orbit_coupling_included": true, "bare_ionisation_energy_eV": 4.0, "bare_electron_affinity_eV": 2.94}, "film": {"formula": "SnSe", "space_group": "Cmcm", "lattice_lengths_A": [4.255, 11.738, 4.228], "face": "(010)", "cells_in_the_ending": 1, "outer_planes_before_relaxing": "SnSe, SnSe at 2.8 Å", "on_the_relaxed_bare_face": "each element's outermost atom lies at a depth of 0.0 Å for Sn and 0.2 Å for Se", "note": "The lattice lengths are the unstrained crystal's, and the bare levels the strained film's.", "hse06_gap_eV": 0.49, "r2scan_rvv10_gap_without_spin_orbit_coupling_eV": 0.32, "spin_orbit_coupling_included": true, "bare_ionisation_energy_eV": 4.55, "bare_electron_affinity_eV": 4.06}, "fit": "5 cells of SnSe(010) on 8 of YN(100), with [201] along [001], in 95.5 Å² and 240 atoms; the film is strained by +3.4% and +2.7% in the plane and −1.0% along its normal", "values": {"valence_offset_eV": 0.36, "conduction_offset_eV": -0.22, "work_of_separation_J_per_m2": 0.64, "shortest_distance_across_A": 2.21, "interface_dipole_eV": 0.9, "alignment": "straddling (type I), with the lower conduction edge in SnSe and the higher valence edge in SnSe"}, "standard_errors": {}, "definitions": {"valence_offset_eV": "The film's valence edge less the substrate's.", "conduction_offset_eV": "The film's conduction edge less the substrate's.", "work_of_separation_J_per_m2": "The energy to part the interface into two relaxed slabs, with the film still strained.", "shortest_distance_across_A": "The shortest distance between an atom of the substrate and one of the film.", "interface_dipole_eV": "How far joining raises the film's levels against the substrate's, from where a common vacuum level puts them."}, "search": ["the learned potential PET-MAD, with D3's dispersion, relaxed 32 placings, and has a work of separation of 0.81 J/m² for this one", "YN ends, before relaxing and in one cell of its face, in YN, YN at 2.4 Å", "SnSe ends, before relaxing and in one cell of its face, in SnSe, SnSe at 2.8 Å"], "other_endings": [], "bonding": "shortest distance across 2.21 Å (Sn–N, the film's atom first); contacts within 1.17 times their covalent radii and 0.7 Å of both atoms' shortest: Sn–N 1.0 per nm² at 2.21 Å, Se–Y 4.2 per nm² at 3.13–3.40 Å, Sn–Y 6.3 per nm² at 3.32–3.84 Å", "structure": {"cell_A": [[6.911, 6.911, 0.0], [-6.911, 6.911, 0.0], [0.0, 0.0, 60.48]], "symbols": "Y N Y N Y N Y N Y N Y N Y N Y N Y N Y N Y N Y N Y N Y N Y N Y N Y N Y N Y N Y N Y N Y N Y N Y N Y N Y N Y N Y N Y N Y N Y N Y N Y N Y N Y N Y N Y N Y N Y N Y N Y N Y N Y N Y N Y N Y N Y N Y N Y N Y N Y N Y N Y N Y N Y N Y N Y N Y N Y N Y N Y N Y N Y N Y N Y N Y N Y N Y N Y N Y N Y N Y N Y N Y N Y N Y N Y N Y N Y N Y N Sn Se Se Sn Sn Se Se Sn Sn Se Se Sn Sn Se Se Sn Sn Se Se Sn Sn Se Se Sn Sn Se Se Sn Sn Se Se Sn Sn Se Se Sn Sn Se Se Sn Sn Se Se Sn Sn Se Se Sn Sn Se Se Sn Sn Se Se Sn Sn Se Se Sn Sn Se Se Sn Sn Se Se Sn Sn Se Se Sn Sn Se Se Sn Sn Se Se Sn", "substrate_atoms": 160, "positions_from_the_learned_potential_A": [[-1.73, 5.18, 7.53], [-0.0, 6.91, 7.57], [-3.45, 3.46, 9.91], [-1.73, 5.18, 9.89], [-1.73, 5.18, 12.36], [-0.0, 3.46, 12.36], [-0.0, 6.91, 14.81], [-1.73, 5.18, 14.81], [-1.73, 5.18, 17.25], [-3.46, 6.91, 17.25], [-3.46, 3.46, 19.69], [-1.73, 5.18, 19.69], [-1.73, 5.18, 22.14], [-0.0, 3.46, 22.14], [-3.46, 3.46, 24.58], [-1.73, 5.18, 24.58], [-1.73, 5.18, 27.08], [-3.45, 6.91, 27.07], [3.43, 10.35, 29.5], [-1.74, 5.17, 29.45], [-1.73, 8.64, 7.53], [-0.0, 10.36, 7.57], [-3.45, 6.91, 9.91], [-1.73, 8.64, 9.89], [-1.73, 8.64, 12.36], [-0.0, 6.91, 12.36], [-0.0, 10.37, 14.81], [-1.73, 8.64, 14.81], [-1.73, 8.64, 17.25], [3.46, 3.46, 17.25], [-3.46, 6.91, 19.69], [-1.73, 8.64, 19.69], [-1.73, 8.64, 22.14], [-0.0, 6.91, 22.14], [-3.46, 6.91, 24.58], [-1.73, 8.64, 24.58], [-1.72, 8.63, 27.05], [-3.46, 10.36, 27.04], [-3.47, 6.94, 29.49], [-1.71, 8.63, 29.35], [-5.18, 8.64, 7.53], [3.45, 3.45, 7.57], [-6.91, 6.91, 9.91], [1.72, 1.73, 9.89], [1.73, 1.73, 12.36], [-3.46, 6.91, 12.36], [3.46, 3.46, 14.81], [1.73, 1.73, 14.81], [1.73, 1.73, 17.25], [-0.0, 3.46, 17.25], [0.0, 0.0, 19.69], [1.73, 1.73, 19.69], [1.73, 1.73, 22.14], [-3.46, 6.91, 22.14], [0.0, 0.0, 24.58], [1.73, 1.73, 24.58], [-5.18, 8.64, 27.04], [-0.01, 3.46, 27.05], [6.89, 6.91, 29.43], [1.73, 1.74, 29.35], [1.73, 5.18, 7.53], [3.45, 6.91, 7.57], [0.0, 3.46, 9.91], [1.72, 5.18, 9.89], [1.73, 5.18, 12.36], [3.46, 3.46, 12.36], [3.46, 6.91, 14.81], [1.73, 5.18, 14.81], [1.73, 5.18, 17.25], [-0.0, 6.91, 17.25], [0.0, 3.46, 19.69], [1.73, 5.18, 19.69], [1.73, 5.18, 22.14], [3.46, 3.46, 22.14], [0.0, 3.46, 24.58], [1.73, 5.18, 24.58], [1.72, 5.18, 27.05], [-0.0, 6.9, 27.06], [0.02, 3.43, 29.49], [1.72, 5.18, 29.35], [1.73, 8.64, 7.53], [3.45, 10.36, 7.57], [0.0, 6.91, 9.91], [1.72, 8.64, 9.89], [1.73, 8.64, 12.36], [3.46, 6.91, 12.36], [3.46, 10.37, 14.81], [1.73, 8.64, 14.81], [1.73, 8.64, 17.25], [-0.0, 10.37, 17.25], [0.0, 6.91, 19.69], [1.73, 8.64, 19.69], [1.73, 8.64, 22.14], [3.46, 6.91, 22.14], [0.0, 6.91, 24.58], [1.73, 8.64, 24.58], [1.73, 8.64, 27.05], [0.0, 10.37, 27.04], [0.03, 6.93, 29.49], [1.73, 8.65, 29.35], [1.73, 12.09, 7.53], [-3.46, 6.91, 7.57], [0.0, 10.37, 9.91], [1.72, 12.09, 9.89], [1.73, 12.09, 12.36], [3.46, 10.37, 12.36], [-3.46, 6.91, 14.81], [1.73, 12.09, 14.81], [1.73, 12.09, 17.25], [6.91, 6.91, 17.25], [-0.0, 10.37, 19.69], [1.73, 12.09, 19.69], [-5.18, 5.18, 22.14], [3.46, 10.37, 22.14], [-0.0, 10.37, 24.58], [1.73, 12.09, 24.58], [-5.17, 5.19, 27.05], [0.0, 0.0, 27.04], [0.0, 10.39, 29.43], [-5.2, 5.21, 29.35], [-1.73, 12.09, 7.53], [6.91, 6.91, 7.57], [-3.45, 10.37, 9.91], [5.18, 5.18, 9.89], [5.18, 5.18, 12.36], [-0.0, 10.37, 12.36], [6.91, 6.91, 14.81], [-1.73, 12.09, 14.81], [5.18, 5.18, 17.25], [3.46, 6.91, 17.25], [3.46, 3.46, 19.69], [5.18, 5.18, 19.69], [5.18, 5.18, 22.14], [-0.0, 10.37, 22.14], [3.46, 3.46, 24.58], [5.18, 5.18, 24.58], [-1.73, 12.09, 27.03], [3.45, 6.91, 27.05], [-3.44, 10.36, 29.43], [5.17, 5.18, 29.31], [5.18, 8.64, 7.53], [-0.0, 3.45, 7.57], [3.46, 6.91, 9.91], [5.18, 8.64, 9.89], [5.18, 8.64, 12.36], [6.91, 6.91, 12.36], [-0.0, 3.46, 14.81], [5.18, 8.64, 14.81], [5.18, 8.64, 17.25], [3.46, 10.37, 17.25], [3.46, 6.91, 19.69], [5.18, 8.64, 19.69], [5.18, 8.64, 22.14], [6.91, 6.91, 22.14], [3.46, 6.91, 24.58], [5.18, 8.64, 24.58], [-1.73, 1.74, 27.05], [-3.45, 3.46, 27.06], [3.45, 6.89, 29.43], [5.18, 8.62, 29.35], [1.87, 9.17, 52.95], [-0.57, 7.68, 52.71], [2.19, 9.07, 50.27], [-0.92, 7.76, 50.04], [1.21, 7.12, 47.03], [-0.16, 9.89, 46.85], [1.22, 7.12, 44.35], [-0.17, 9.89, 44.17], [1.9, 9.2, 41.22], [-0.86, 7.82, 41.04], [1.91, 9.2, 38.54], [-0.86, 7.82, 38.36], [0.95, 6.6, 35.45], [-1.63, 5.53, 35.26], [1.15, 6.92, 32.66], [-0.37, 9.33, 32.54], [0.48, 5.02, 52.95], [-1.95, 3.53, 52.71], [0.81, 4.92, 50.27], [-2.31, 3.61, 50.04], [-0.17, 2.98, 47.03], [-1.55, 5.74, 46.85], [-0.17, 2.98, 44.35], [-1.55, 5.74, 44.17], [0.52, 5.05, 41.22], [-2.24, 3.67, 41.04], [0.52, 5.05, 38.54], [-2.24, 3.67, 38.36], [-0.34, 2.52, 35.44], [3.93, 8.34, 35.21], [-0.29, 2.83, 32.62], [-1.68, 5.35, 32.46], [6.01, 7.79, 52.95], [3.58, 6.3, 52.71], [-0.58, 0.77, 50.27], [3.22, 6.37, 50.04], [5.36, 5.74, 47.03], [3.98, 8.51, 46.85], [5.36, 5.74, 44.35], [3.98, 8.51, 44.17], [-0.86, 0.9, 41.22], [3.29, 6.43, 41.04], [-0.86, 0.9, 38.54], [3.29, 6.44, 38.36], [5.2, 5.26, 35.42], [2.5, 4.2, 35.2], [5.28, 5.61, 32.7], [3.95, 8.14, 32.57], [-2.28, 10.55, 52.95], [-4.72, 9.06, 52.71], [-1.96, 10.45, 50.27], [1.84, 2.23, 50.04], [-2.94, 8.51, 47.03], [2.6, 4.36, 46.85], [-2.93, 8.51, 44.35], [2.6, 4.36, 44.17], [-2.25, 10.58, 41.22], [1.91, 2.29, 41.04], [-2.24, 10.58, 38.54], [1.91, 2.29, 38.36], [-3.1, 7.95, 35.45], [-5.77, 6.94, 35.18], [-3.04, 8.31, 32.67], [2.4, 3.99, 32.58], [-3.66, 6.4, 52.95], [0.81, 11.83, 52.71], [-3.34, 6.3, 50.27], [0.46, 11.9, 50.04], [-4.32, 4.36, 47.03], [-5.69, 7.12, 46.85], [-4.31, 4.36, 44.35], [-5.7, 7.13, 44.17], [-3.63, 6.43, 41.22], [0.53, 11.96, 41.04], [-3.62, 6.43, 38.54], [0.52, 11.96, 38.36], [2.45, 10.76, 35.4], [-0.24, 9.71, 35.16], [2.54, 11.09, 32.63], [-5.75, 6.63, 32.56]], "relaxed_positions_A": [[-1.73, 5.18, 7.53], [-0.0, 6.91, 7.57], [-3.45, 3.46, 9.91], [-1.73, 5.18, 9.89], [-1.73, 5.18, 12.36], [0.0, 3.46, 12.36], [0.0, 6.91, 14.81], [-1.73, 5.18, 14.81], [-1.73, 5.18, 17.25], [-3.46, 6.91, 17.25], [-3.46, 3.46, 19.69], [-1.73, 5.18, 19.69], [-1.73, 5.18, 22.14], [0.0, 3.46, 22.14], [-3.46, 3.46, 24.58], [-1.73, 5.18, 24.58], [-1.73, 5.18, 27.03], [-3.43, 6.9, 27.07], [3.39, 10.32, 29.5], [-1.73, 5.16, 29.74], [-1.73, 8.64, 7.53], [-0.0, 10.36, 7.57], [-3.45, 6.91, 9.91], [-1.73, 8.64, 9.89], [-1.73, 8.64, 12.36], [0.0, 6.91, 12.36], [0.0, 10.37, 14.81], [-1.73, 8.64, 14.81], [-1.73, 8.64, 17.25], [3.46, 3.46, 17.25], [-3.46, 6.91, 19.69], [-1.73, 8.64, 19.69], [-1.73, 8.64, 22.14], [0.0, 6.91, 22.14], [-3.46, 6.91, 24.58], [-1.73, 8.64, 24.58], [-1.72, 8.63, 27.04], [-3.46, 10.36, 27.02], [-3.51, 7.0, 29.48], [-1.7, 8.64, 29.34], [-5.18, 8.64, 7.53], [3.45, 3.45, 7.57], [-6.91, 6.91, 9.91], [1.72, 1.73, 9.89], [1.73, 1.73, 12.36], [-3.46, 6.91, 12.36], [3.46, 3.46, 14.81], [1.73, 1.73, 14.81], [1.73, 1.73, 17.25], [0.0, 3.46, 17.25], [0.0, 0.0, 19.69], [1.73, 1.73, 19.69], [1.73, 1.73, 22.14], [-3.46, 6.91, 22.14], [0.0, 0.0, 24.58], [1.73, 1.73, 24.58], [-5.18, 8.64, 27.02], [-0.02, 3.47, 27.06], [6.88, 6.9, 29.41], [1.74, 1.74, 29.33], [1.73, 5.18, 7.53], [3.45, 6.91, 7.57], [0.0, 3.46, 9.91], [1.72, 5.18, 9.89], [1.73, 5.18, 12.36], [3.46, 3.46, 12.36], [3.46, 6.91, 14.81], [1.73, 5.18, 14.81], [1.73, 5.18, 17.25], [0.0, 6.91, 17.25], [0.0, 3.46, 19.69], [1.73, 5.18, 19.69], [1.73, 5.18, 22.14], [3.46, 3.46, 22.14], [0.0, 3.46, 24.58], [1.73, 5.18, 24.58], [1.72, 5.18, 27.03], [-0.01, 6.89, 27.07], [0.05, 3.39, 29.48], [1.73, 5.17, 29.34], [1.73, 8.64, 7.53], [3.45, 10.36, 7.57], [0.0, 6.91, 9.91], [1.72, 8.64, 9.89], [1.73, 8.64, 12.36], [3.46, 6.91, 12.36], [3.46, 10.37, 14.81], [1.73, 8.64, 14.81], [1.73, 8.64, 17.25], [0.0, 10.37, 17.25], [0.0, 6.91, 19.69], [1.73, 8.64, 19.69], [1.73, 8.64, 22.14], [3.46, 6.91, 22.14], [0.0, 6.91, 24.58], [1.73, 8.64, 24.58], [1.73, 8.64, 27.02], [0.01, 10.37, 27.02], [0.08, 6.97, 29.48], [1.73, 8.65, 29.33], [1.73, 12.09, 7.53], [-3.46, 6.91, 7.57], [0.0, 10.37, 9.91], [1.72, 12.09, 9.89], [1.73, 12.09, 12.36], [3.46, 10.37, 12.36], [-3.46, 6.91, 14.81], [1.73, 12.09, 14.81], [1.73, 12.09, 17.25], [6.91, 6.91, 17.25], [0.0, 10.37, 19.69], [1.73, 12.09, 19.69], [-5.18, 5.18, 22.14], [3.46, 10.37, 22.14], [0.0, 10.37, 24.58], [1.73, 12.09, 24.58], [-5.17, 5.19, 27.04], [0.0, 0.01, 27.02], [-0.01, 10.4, 29.41], [-5.2, 5.21, 29.34], [-1.73, 12.09, 7.53], [6.91, 6.91, 7.57], [-3.45, 10.37, 9.91], [5.18, 5.18, 9.89], [5.18, 5.18, 12.36], [0.0, 10.37, 12.36], [6.91, 6.91, 14.81], [-1.73, 12.09, 14.81], [5.18, 5.18, 17.25], [3.46, 6.91, 17.25], [3.46, 3.46, 19.69], [5.18, 5.18, 19.69], [5.18, 5.18, 22.14], [0.0, 10.37, 22.14], [3.46, 3.46, 24.58], [5.18, 5.18, 24.58], [-1.73, 12.09, 27.0], [3.45, 6.92, 27.03], [-3.43, 10.38, 29.41], [5.18, 5.18, 29.29], [5.18, 8.64, 7.53], [-0.0, 3.45, 7.57], [3.46, 6.91, 9.91], [5.18, 8.64, 9.89], [5.18, 8.64, 12.36], [6.91, 6.91, 12.36], [0.0, 3.46, 14.81], [5.18, 8.64, 14.81], [5.18, 8.64, 17.25], [3.46, 10.37, 17.25], [3.46, 6.91, 19.69], [5.18, 8.64, 19.69], [5.18, 8.64, 22.14], [6.91, 6.91, 22.14], [3.46, 6.91, 24.58], [5.18, 8.64, 24.58], [-1.73, 1.74, 27.03], [-3.44, 3.48, 27.07], [3.47, 6.89, 29.41], [5.17, 8.62, 29.34], [1.82, 9.05, 52.93], [-0.61, 7.56, 52.7], [2.15, 8.95, 50.25], [-0.97, 7.64, 50.03], [1.17, 7.01, 47.02], [-0.21, 9.77, 46.84], [1.17, 7.01, 44.34], [-0.21, 9.77, 44.15], [1.86, 9.08, 41.21], [-0.9, 7.7, 41.02], [1.86, 9.08, 38.53], [-0.9, 7.7, 38.34], [0.88, 6.55, 35.37], [-1.64, 5.44, 35.35], [1.11, 6.9, 32.59], [-0.43, 9.3, 32.52], [0.44, 4.9, 52.93], [-1.99, 3.42, 52.7], [0.76, 4.8, 50.25], [-2.35, 3.49, 50.03], [-0.21, 2.86, 47.02], [-1.59, 5.63, 46.84], [-0.21, 2.86, 44.34], [-1.59, 5.63, 44.15], [0.48, 4.93, 41.21], [-2.28, 3.55, 41.02], [0.48, 4.93, 38.53], [-2.28, 3.55, 38.34], [-0.43, 2.66, 35.31], [3.95, 8.36, 35.21], [-0.24, 2.77, 32.53], [-1.69, 5.28, 31.94], [5.97, 7.67, 52.93], [3.53, 6.18, 52.7], [-0.62, 0.65, 50.25], [3.18, 6.26, 50.03], [5.31, 5.62, 47.02], [3.94, 8.39, 46.84], [5.32, 5.62, 44.34], [3.94, 8.39, 44.15], [-0.91, 0.79, 41.21], [3.25, 6.32, 41.02], [-0.9, 0.79, 38.53], [3.24, 6.32, 38.34], [5.2, 5.23, 35.39], [2.48, 4.2, 35.21], [5.28, 5.58, 32.69], [3.87, 8.08, 32.57], [-2.32, 10.43, 52.93], [-4.76, 8.95, 52.7], [-2.0, 10.33, 50.25], [1.8, 2.11, 50.03], [-2.98, 8.39, 47.02], [2.56, 4.24, 46.84], [-2.97, 8.39, 44.34], [2.55, 4.25, 44.15], [-2.29, 10.46, 41.21], [1.87, 2.17, 41.02], [-2.28, 10.46, 38.53], [1.86, 2.17, 38.34], [-3.1, 7.85, 35.36], [-5.74, 6.88, 35.17], [-3.05, 8.26, 32.61], [2.36, 3.94, 32.56], [-3.7, 6.29, 52.93], [0.77, 11.71, 52.7], [-3.38, 6.18, 50.25], [0.42, 11.79, 50.03], [-4.36, 4.24, 47.02], [-5.74, 7.01, 46.84], [-4.35, 4.24, 44.34], [-5.74, 7.01, 44.15], [-3.67, 6.32, 41.21], [0.48, 11.84, 41.02], [-3.66, 6.32, 38.53], [0.48, 11.85, 38.34], [2.48, 10.82, 35.29], [-0.26, 9.7, 35.15], [2.52, 11.02, 32.54], [-5.8, 6.55, 32.54]], "largest_force_eV_per_A": 0.065}, "run_times": ["structure search with the learned potential PET-MAD and D3 (240 atoms): 335 s on 16 vCPUs (AMD EPYC).", "r²SCAN+rVV10 potentials and edges of a bulk crystal in our DFT code, 2 runs (2 to 4 atoms): 4 to 6 s each on 16 vCPUs (AMD EPYC).", "HSE06 band edges of a bulk crystal in our DFT code, 2 runs (2 to 4 atoms): 5 to 9 s each on 16 vCPUs (AMD EPYC).", "r²SCAN+rVV10 relaxation of a slab in our DFT code, 3 runs (80 to 240 atoms): 99 to 2,479 s each on 16 vCPUs (Intel Xeon).", "r²SCAN+rVV10 single point of a slab in our DFT code, 3 runs (80 to 240 atoms): 93 to 354 s each on 16 vCPUs (Intel Xeon)."]}